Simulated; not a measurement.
{"formula": "Ni8Au", "space_group": "I4/mmm", "property": "plasma frequency and Fermi velocity", "method": {"name": "r²SCAN", "program": "The DFT code and BoltzTraP2 26.3.1", "known_error": "In our tests on 28 metals, its plasma frequencies missed the measured ones by 13% in the median and were mostly too high, most of all in the magnets Fe and FeSn, at 1.7 and 2.6 times the measured."}, "notes": ["BoltzTraP2 interpolated the bands from 457 irreducible k-points. The sums over the Fermi surface are at 300 K, without spin–orbit coupling. The plasma frequency is Drude's, unscreened. All electrons are taken to have one mean free path λ, which isn't calculated. Correlations that make electrons heavier are left out.", "These are the figures of the magnetic order that is given, and can change much with that order.", "The remaining notes are on the crystal's structure and ground state.", "r²SCAN can give a metal moments that are too large, or that the real one lacks, and can choose the wrong order."], "values": {"plasma_frequency_eV": 6.29, "rms_fermi_velocity_1e5_m_per_s": 3.74, "resistivity_times_mean_free_path_1e-16_ohm_m2": 6.82, "lowest_plasma_frequency_eV": 5.99, "highest_plasma_frequency_eV": 6.43, "resistivity_times_mean_free_path_along_best_axis_1e-16_ohm_m2": 6.8, "resistivity_times_mean_free_path_along_worst_axis_1e-16_ohm_m2": 6.88, "spin_polarisation_of_current_percent": 57}, "structure": {"cell": {"a": 7.58, "c": 3.547}, "sites": [["Ni", "8h", 0.325, 0.325, 0], ["Ni", "8i", 0.3408, 0, 0], ["Au", "2a", 0, 0, 0]], "relaxed_in": "r²SCAN", "starting_structure": "a guess, made by putting other elements into a known structure and scaling its cell"}, "ground_state": {"method": "r²SCAN", "program": "dft", "energy_above_hull_meV_per_atom": 59, "magnetic_order": "ferromagnetic"}, "notes_on_the_results": {"notes": ["The plasma frequency is 6.43 eV in the ab plane and 5.99 along c, with a root mean square of 6.29.", "The resistivity times λ is 6.80 × 10⁻¹⁶ Ω m² in the ab plane and 6.88 along c, with a harmonic mean of 6.82.", "The mean plasma frequency is 5.56 eV for the majority spin and 2.92 eV for the minority spin, which add in squares. In these sums the two spins have 0.15 and 1.08 states per eV and atom, with root-mean-square velocities of 9.58 and 1.86 × 10⁵ m/s. With one relaxation time, the current's spin polarisation is 57%, in favour of the majority spin."]}, "run_times": {"this_property": ["r²SCAN single point with band energies, 5 runs (9 atoms, 1,029 k-points, spin-polarised): from 20 s (bands at 210 k-points) to 39 s (bands at 457 k-points) on 16 vCPUs (AMD EPYC), summing to 2.4 min.", "BoltzTraP2, band interpolation and Boltzmann transport, 3 runs (9 atoms): from 36 s (17 bands, 78 irreducible k-points) to 51 s (17 bands, 457 irreducible k-points) on 4 vCPUs (AMD EPYC), summing to 2.0 min.", "Together these used 47 vCPU-minutes."]}}